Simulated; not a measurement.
{"material": "amorphous La₅₁Si₄₉ oxide", "family": "silicate, aluminate and oxynitride glasses", "design": {"Al": 0, "Mg": 0, "Sr": 0, "La": 51, "Y": 0, "Sc": 0, "Ta": 0, "Ti": 0, "nitrogen": 0}, "nominal_atomic_percent": {"La": 18.58, "Si": 17.85, "O": 63.57}, "method": "One small cell of this glass, which a learned potential quenched from the melt. r²SCAN in the DFT code relaxed the atoms without spin, in a cell whose volume the potential had set, and HSE06 was run on the result. A gap lies between a cell's highest filled and lowest empty levels at Γ, so tail and defect states count. The formation energy is from the elements' crystals and O₂ and N₂ molecules, with no correction. The quench is many orders of magnitude faster than any real melt's, and the glass has no hydrogen or pores, so a deposited film may be denser or lighter. This composition may crystallise or unmix when it is really melted.", "check_against_measurements": "None of these values has been checked against measurements.", "atoms_in_the_cell": {"La": 14, "O": 49, "Si": 14}, "shows_crystalline_order": false, "formation_energy_ev_per_atom": -3.367, "r2scan_gap_ev": 4.602, "hse06_gap_ev": 5.808, "relaxation": {"converged": true, "steps": 7, "energy_change_ev": -0.123, "largest_force_left_ev_per_angstrom": 0.029}, "structure_from_the_learned_potential": {"cubic_cell_side_angstrom": 10.431, "positions_angstrom": {"La": [[5.422, 2.171, 4.374], [1.055, 0.882, 2.256], [6.36, 8.543, 5.004], [1.035, 3.081, 9.304], [8.079, 7.334, 1.776], [3.073, 4.585, 6.324], [0.921, 6.936, 9.505], [3.001, 9.803, 8.597], [9.44, 2.17, 5.472], [1.411, 8.564, 5.222], [6.847, 9.331, 9.033], [3.923, 6.044, 2.746], [8.14, 2.852, 1.262], [8.938, 5.785, 6.973]], "O": [[10.315, 3.828, 0.853], [0.949, 9.44, 9.889], [4.989, 4.645, 4.877], [8.041, 3.317, 6.989], [7.344, 3.847, 4.087], [3.859, 0.664, 1.947], [6.323, 6.3, 3.262], [3.392, 2.403, 5.747], [3.279, 7.423, 9.712], [4.289, 7.328, 5.27], [4.562, 6.151, 7.714], [7.075, 6.157, 5.663], [2.288, 2.381, 0.975], [6.769, 1.219, 2.385], [5.556, 2.816, 8.039], [7.7, 2.397, 9.506], [9.982, 9.994, 5.845], [1.241, 1.509, 4.501], [3.124, 1.864, 8.723], [5.13, 0.378, 9.18], [4.55, 8.363, 2.328], [4.876, 2.526, 0.211], [10.092, 6.932, 4.744], [2.667, 4.943, 8.837], [7.406, 0.738, 4.886], [4.229, 3.262, 2.629], [8.783, 9.193, 0.237], [7.837, 9.236, 3.17], [2.299, 9.448, 3.179], [5.028, 8.735, 7.399], [4.94, 5.44, 10.292], [2.032, 5.49, 1.369], [6.875, 7.216, 10.032], [10.123, 6.506, 1.124], [9.288, 10.303, 8.402], [1.001, 2.238, 6.972], [10.095, 1.154, 0.207], [0.162, 4.511, 5.702], [7.828, 8.724, 6.953], [2.554, 7.732, 7.152], [2.082, 5.866, 4.488], [4.714, 10.203, 4.251], [0.028, 4.804, 3.131], [10.234, 7.932, 7.54], [2.373, 10.424, 6.45], [7.35, 5.051, 0.925], [7.053, 4.893, 8.715], [10.299, 5.129, 8.67], [9.257, 1.208, 3.068]], "Si": [[6.566, 5.628, 10.09], [2.036, 1.497, 5.936], [3.917, 9.721, 2.912], [7.83, 0.423, 3.323], [3.841, 5.994, 9.222], [4.68, 1.942, 9.129], [9.368, 9.243, 7.113], [6.507, 5.193, 4.484], [7.133, 3.275, 8.305], [3.831, 2.265, 1.444], [0.468, 5.549, 4.497], [4.142, 7.513, 6.85], [0.475, 5.138, 1.594], [9.897, 10.135, 9.951]]}}, "structure_relaxed_by_dft": {"cubic_cell_side_angstrom": 10.431, "positions_angstrom": {"La": [[5.461, 2.21, 4.406], [1.087, 0.876, 2.246], [6.333, 8.565, 4.978], [1.022, 3.087, 9.338], [8.042, 7.355, 1.761], [2.978, 4.548, 6.309], [0.944, 6.943, 9.54], [3.035, 9.795, 8.633], [9.494, 2.144, 5.463], [1.421, 8.559, 5.236], [6.88, 9.335, 9.011], [3.901, 6.068, 2.774], [8.134, 2.85, 1.288], [8.945, 5.787, 6.985]], "O": [[10.29, 3.844, 0.849], [0.951, 9.467, 9.902], [4.921, 4.706, 4.822], [8.083, 3.252, 7.009], [7.308, 3.898, 4.126], [3.781, 0.581, 1.821], [6.341, 6.367, 3.304], [3.42, 2.393, 5.77], [3.335, 7.41, 9.712], [4.218, 7.405, 5.236], [4.535, 6.126, 7.647], [7.021, 6.171, 5.725], [2.285, 2.409, 0.972], [6.793, 1.249, 2.418], [5.572, 2.823, 8.037], [7.669, 2.355, 9.533], [10.009, 10.002, 5.864], [1.288, 1.479, 4.521], [3.137, 1.84, 8.726], [5.169, 0.381, 9.147], [4.558, 8.338, 2.325], [4.878, 2.506, 0.194], [10.075, 6.918, 4.774], [2.657, 4.953, 8.836], [7.43, 0.757, 4.906], [4.258, 3.164, 2.63], [8.774, 9.23, 0.238], [7.837, 9.253, 3.172], [2.299, 9.417, 3.184], [5.022, 8.714, 7.397], [4.969, 5.398, 10.21], [1.984, 5.514, 1.393], [6.909, 7.197, 9.982], [10.077, 6.509, 1.143], [9.276, 10.307, 8.406], [1.045, 2.245, 6.981], [10.101, 1.179, 0.199], [0.186, 4.507, 5.707], [7.818, 8.781, 6.925], [2.526, 7.716, 7.177], [2.052, 5.88, 4.462], [4.728, 10.244, 4.171], [10.41, 4.791, 3.147], [10.188, 7.925, 7.574], [2.42, 10.41, 6.467], [7.318, 5.057, 0.945], [7.117, 4.87, 8.712], [10.355, 5.136, 8.663], [9.281, 1.201, 3.091]], "Si": [[6.586, 5.61, 10.069], [2.078, 1.479, 5.96], [3.908, 9.702, 2.878], [7.843, 0.437, 3.348], [3.856, 5.985, 9.179], [4.694, 1.937, 9.112], [9.367, 9.249, 7.116], [6.472, 5.242, 4.516], [7.158, 3.247, 8.317], [3.832, 2.22, 1.414], [0.446, 5.547, 4.497], [4.108, 7.512, 6.831], [0.43, 5.143, 1.616], [9.902, 10.158, 9.954]]}}, "run_times": ["a learned potential's quench at 7 K/ps in LAMMPS, 4 melts to a run, 4 runs (398 atoms): 3,168 to 4,231 s each on 4 vCPUs (AMD EPYC).", "a learned potential's quench of 6 small cells in LAMMPS (77 atoms): 256 s on 4 vCPUs (AMD EPYC).", "r²SCAN relaxation, 6 runs (77 to 82 atoms): 21 to 75 s each on 16 vCPUs (AMD EPYC).", "r²SCAN single point, 6 runs (77 to 82 atoms): 5 to 14 s each on 16 vCPUs (AMD EPYC).", "HSE06 single point, 6 runs (77 to 82 atoms): 13 to 25 s each on 16 vCPUs (AMD EPYC)."]}